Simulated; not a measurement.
{"title": "Diffusion of Ru through Ta₂AlC, as an interstitial", "series": ["Guests in Ta₂AlC, between the sites", "Ru in conducting carbides, between the sites"], "method": "Plane-wave PAW DFT in our DFT code, in a neutral periodic cell of the ideal crystal, of fixed size, at 0 K, with no zero-point energy or spin–orbit coupling. The learned potential PET-OMat-S 1.0 proposed starting structures, and gives none of the values. r²SCAN relaxed them with quicker settings: a 2×2×2 k-mesh, a smearing of 0.2 eV, coarser grids, larger cores for a host's late metals, and plane waves that fade out around 390 eV. r²SCAN's energies are single points at those structures, on a 6×6×5 mesh (interpolated from a coarser one) with that cutoff at 450 eV and a search for lower electronic and magnetic states, and are extrapolated from a smearing of 0.1 eV to none. PBEsol, RPBE and optB86b-vdW gave single points on the coarse mesh, with spin only where r²SCAN has moments and with those structures stretched to each one's own lattice, and take r²SCAN's correction for the mesh. HSE06 did likewise at r²SCAN's lattice, for r²SCAN's lowest form and highest saddle alone, though a hybrid on so coarse a mesh is unreliable in a conductor. Tantalum has 13 valence electrons.", "search": "The potential found 15 forms and tried 66 paths between them. r²SCAN then made 28 relaxations, screened the saddles that could matter by single points, and made 18 climbing-image elastic bands, from bent starts. No saddle's vibrations were calculated. The search lets the guest push out a host atom that stays near, but adds no other defect to the ideal crystal. This is diffusion through the perfect lattice, while in a real film grain boundaries are often much faster.", "definitions": "The migration barrier is the highest saddle of the lowest path found on which the guest can travel without end, over the defect's lowest form. The highest saddle over the guest's own element is the solution energy plus the barrier. The guest comes from hexagonal close-packed Ru. The host's formation energy takes its carbon from diamond. A relaxation volume is by how much the defect would swell the crystal at a fixed shape (which the bulk modulus also assumes), and directions are on the conventional cell's three axes.", "known_errors": "Interstitials' barriers in compounds haven't been checked against measurements. In tests, a final mesh 1.6 times as dense moved 9 barriers by 0.01 eV on average (0.4% of their size, and 0.03 eV at most), and 21 vacancies' formation energies by 0.03 eV on average (1.4% of their size, and 0.13 eV at most). Cells of twice the size moved 14 barriers by 0.09 eV on average (3.0% of their size, and 0.39 eV at most), and 12 vacancies' formation energies by 0.07 eV on average (2.3% of their size, and 0.29 eV at most). VASP in our DFT code's place moved 7 barriers by 0.01 eV on average (0.3% of their size, and 0.02 eV at most), and 4 vacancies' formation energies by 0.01 eV on average (0.3% of their size, and 0.02 eV at most). The search can miss a lower path or form. Of 53 routes that a test searched again, twice as hard and with other potentials, 4 ended with a saddle or a resting form over 0.1 eV lower, and 2 with one that much higher, by up to 23% of the barrier. ", "host": {"name": "Ta₂AlC", "structure": "layered MAX phase", "space_group": "P6_3/mmc (194)", "r²SCAN lattice constants, Å": [3.076, 3.076, 13.93], "r²SCAN bulk modulus, GPa": 205, "supercell": "128 sites, at least 12.3 Å from their images", "formation energy, eV per atom": {"r²SCAN": -0.62, "PBEsol": -0.58, "RPBE": -0.56, "optB86b-vdW": -0.57}}, "values": {"migration barrier, eV": {"r²SCAN": 0.44, "PBEsol": 0.44, "RPBE": 0.38, "optB86b-vdW": 0.43, "HSE06": 0.41}, "solution energy, eV": {"r²SCAN": 1.33, "PBEsol": 1.48, "RPBE": 1.36, "optB86b-vdW": 1.39}, "highest saddle over the guest's own element, eV": {"r²SCAN": 1.77, "PBEsol": 1.92, "RPBE": 1.74, "optB86b-vdW": 1.83}, "directions": "That barrier is for travel within the (0 0 1) plane or any equivalent.", "migration barrier in all three dimensions (an upper bound), eV": {"r²SCAN": 9.02, "PBEsol": 8.79, "RPBE": 8.41, "optB86b-vdW": 8.64}, "agreement": "r²SCAN, PBEsol, RPBE and optB86b-vdW put the migration barrier from 0.38 to 0.44 eV, a spread of 14% of r²SCAN's value."}, "rates": {"about": "Each is log₁₀ of a rate in s⁻¹, as ν exp(−E/kT) with that functional's energy. ν is 3.2 THz, the frequency in a sine-shaped well of the limiting hop's r²SCAN height, length and mass. That leaves out the entropy and the number of equivalent hops, which can add two or more decades, and an error of 0.1 eV is 0.75 decades at 400 °C.", "one interstitial's passages over the highest saddle": {"100 °C": {"r²SCAN": 6.5, "PBEsol": 6.5, "RPBE": 7.3, "optB86b-vdW": 6.6}, "400 °C": {"r²SCAN": 9.2, "PBEsol": 9.2, "RPBE": 9.6, "optB86b-vdW": 9.3}, "800 °C": {"r²SCAN": 10.4, "PBEsol": 10.4, "RPBE": 10.7, "optB86b-vdW": 10.5}}}, "the lowest form, in r²SCAN": {"form": "The guest lies off the sites, 1.01 Å from the nearest. Empty or shared site: Al (1.0 Å from the guest). An atom of Al lies off the sites, 2.3 Å from the guest.", "guest's nearest atoms' distances, Å": {"Al": [2.3, 2.41, 2.53, 2.86], "Ta": [2.63, 2.63, 2.87, 2.87]}, "guest's moment, μB": 0.0, "relaxation volume, Å³": 12.1, "atoms around the guest (x y z from it, Å)": "Al 1.49 -1.76 0.00; Al -1.51 1.87 0.00; Al 1.81 1.76 0.00; Ta -1.34 -0.07 2.26; Ta -1.34 -0.07 -2.26; Al -2.68 -0.99 0.00; Ta 1.78 -0.09 -2.24; Ta 1.78 -0.09 2.24; Ta 0.21 2.53 2.20; Ta 0.21 2.53 -2.20"}, "the highest saddle, in r²SCAN": {"on a hop in which": "the guest moves 1.49 Å", "guest's nearest atoms' distances, Å": {"Al": [2.29, 2.52, 2.53], "Ta": [2.53, 2.53]}, "guest's moment, μB": 0.0, "relaxation volume, Å³": 13.4, "atoms around the guest (x y z from it, Å)": "Al -1.99 -1.14 0.00; Al 2.50 -0.30 0.00; Al 0.96 2.34 0.00; Ta 0.95 0.56 -2.28; Ta 0.95 0.56 2.28; Al 0.89 -2.88 0.00; Al -2.06 2.26 0.00; Ta -0.66 -2.14 -2.22; Ta -0.66 -2.14 2.22; Ta -2.19 0.53 -2.22; Ta -2.19 0.52 2.23"}, "path": {"about": "Energies here are r²SCAN's with the quicker settings, over form A, which is the lowest with the final ones. These hops can be repeated without end, and each round advances the guest by 3.08 Å along [1 1 0] on average.", "forms": {"A": {"energy, eV": 0.0, "form": "The guest lies off the sites, 1.01 Å from the nearest. Empty or shared site: Al (1.0 Å from the guest). An atom of Al lies off the sites, 2.3 Å from the guest."}, "B": {"energy, eV": 0.2, "form": "The guest lies off the sites, 1.73 Å from the nearest."}}, "hops": [{"from": "A", "to": "B", "in which": "an atom of Al moves 1.25 Å", "top, eV": 0.27}, {"from": "B", "to": "A", "in which": "an atom of Al moves 1.25 Å", "top, eV": 0.27}, {"from": "A", "to": "A", "in which": "the guest moves 1.49 Å", "top, eV": 0.48}]}, "run_times": ["r²SCAN relaxation of the perfect supercell, in our DFT code (128 atoms): 80 s on 16 vCPUs (AMD EPYC).", "r²SCAN single points at the full cutoff, on the fine mesh with a search for lower electronic states, and on the coarse mesh, in our DFT code, 5 runs (128 to 129 atoms): 339 to 698 s each on 32 vCPUs (AMD EPYC, Intel Xeon).", "single points in PBEsol, RPBE, optB86b-vdW, in our DFT code, 2 runs (128 to 129 atoms): 121 to 480 s each on 8 vCPUs (AMD EPYC).", "relaxations of a reference crystal or molecule in each functional, in our DFT code, 10 runs (1 to 8 atoms): 5 to 43 s each on 8 vCPUs (AMD EPYC).", "a search for forms and paths with the learned potential PET-OMat-S 1.0, which only proposes structures (129 atoms): 1,981 s on 8 vCPUs (AMD EPYC).", "a stretch of the search for the lowest path, which is many r²SCAN relaxations and elastic bands, in our DFT code, 7 runs (129 atoms): 1,075 to 4,803 s each on 16 vCPUs (AMD EPYC, Intel Xeon).", "single points in HSE06, in our DFT code (129 atoms): 46 s on one H200."]}